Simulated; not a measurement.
{"series": "Core-level shifts of the host's atoms around a guest on a site of Si next to an interstitial Li in silicon", "what_changes": "the guest and the charge, and with them at times the shape or the kind of site", "about": "These values are gathered from the members' own records, and the series may have further members that aren't given here. A pair of members is compared in the methods that have both. The methods disagree on it if two put it in opposite orders, each by more than any stated margin, and it's otherwise too close to tell if one is within that margin. Signs are counted likewise. A percentage is null where the mean size is within the margin. Agreement between methods doesn't show that they're right.", "quantities": [{"quantity": "the Si 2p shift of the defect's own Si, or else of the one whose bonds it changes most, or if our count of bonds finds none, of the one within 5.5 Å that has the largest initial-state shift, against its own site in the perfect crystal (or, if it's on none, the mean of the sites), in eV", "methods_and_checks": ["Each is a ΔSCF shift in VASP, with a whole core hole, on r²SCAN's structure in a cell of 216 sites, and is positive for a higher binding energy. A small v is a vacancy. This method missed its lab check: r²SCAN's shifts of hosts' atoms were a mean 56% off those measured for the same bonds at surfaces, at interfaces and in films, mostly too large at charged defects and too small at neutral ones, and its shifts of guests were 89% off. That of Si–H in silicon had the wrong sign, and no metal's line was checked. In our tests on a few gas molecules, the frozen core of this PAW file for Si made Si 2p shifts about 10% larger than all-electron ΔSCF's in PySCF with bonds to F or Cl, and about 20% with bonds to O. With one k-point, atoms that should be alike beside a deep defect in silicon can differ in their places and shifts, and the most shifted of them is the one given. "], "members": [{"member": "Al_Si–Li_i(0)", "note": "The Si is on or near a site of its own, 2.4 Å from the nearest part of the defect, and has 3 Si at 2.34 Å and 1 Al at 2.37 Å.", "r²SCAN": -0.53, "HSE06": -0.53, "PBEsol": -0.47}, {"member": "Au_Si–Li_i(-2)", "note": "The Si is on or near a site of its own, 2.4 Å from the nearest part of the defect, and has 3 Si at 2.33 to 2.36 Å, 1 Au at 2.40 Å and 1 Li at 2.69 Å.", "r²SCAN": -1.11, "HSE06": -1.15, "PBEsol": -1.01}, {"member": "B_Si–Li_i(0)", "note": "The Si is on or near a site of its own, 2.1 Å from the nearest part of the defect, and has 1 B at 2.13 Å, 3 Si at 2.37 to 2.44 Å and 1 Li at 2.55 Å.", "r²SCAN": 0.12, "HSE06": 0.12, "PBEsol": 0.12}, {"member": "Ga_Si–Li_i(0)", "note": "The Si is on or near a site of its own, 2.4 Å from the nearest part of the defect, and has 3 Si at 2.35 to 2.38 Å, 1 Ga at 2.43 Å and 1 Li at 2.70 Å. Another Si's initial-state shift in r²SCAN is the other way, +0.18 eV against this one's -0.23.", "r²SCAN": -0.27, "HSE06": -0.28, "PBEsol": -0.23}, {"member": "Ge_Si–Li_i(+1)", "note": "The Si is on or near a site of its own, 2.4 Å from the nearest part of the defect, and has 3 Si at 2.35 to 2.39 Å, 1 Ge at 2.44 Å and 1 Li at 2.76 Å.", "r²SCAN": 0.44, "HSE06": 0.45, "PBEsol": 0.41}, {"member": "In_Si–Li_i(0)", "note": "The Si is on or near a site of its own, 2.5 Å from the nearest part of the defect, and has 3 Si at 2.32 to 2.33 Å and 1 In at 2.46 Å.", "r²SCAN": -0.45, "HSE06": -0.46, "PBEsol": -0.39}, {"member": "Pt_Si–Li_i(+1)", "note": "The Si is on or near a site of its own, 2.4 Å from the nearest part of the defect, and has 1 Pt at 2.36 Å, 3 Si at 2.38 Å and 1 Li at 2.68 Å. Another Si's initial-state shift in r²SCAN is the other way, -0.38 eV against this one's +0.65. In the search for starts, another spin was too close to this closed shell to tell which is lower. With the hole the far atoms feel only part of the charge that they do of a hole in the perfect crystal (62% in r²SCAN and 58% in PBEsol). So some charge may have fallen towards that hole, or another final state may lie close by, and this shift is less sure.", "r²SCAN": 0.43, "HSE06": 0.56, "PBEsol": 0.37}, {"member": "Sn_Si–Li_i(+1)", "note": "The Si is on or near a site of its own, 2.5 Å from the nearest part of the defect, and has 3 Si at 2.33 to 2.37 Å, 1 Li at 2.47 Å and 1 Sn at 2.58 Å.", "r²SCAN": 0.34, "HSE06": 0.35, "PBEsol": 0.33}, {"member": "Zn_Si–Li_i(-1)", "note": "The Si is on or near a site of its own, 2.4 Å from the nearest part of the defect, and has 3 Si at 2.34 to 2.37 Å, 1 Zn at 2.40 Å and 1 Li at 2.63 Å.", "r²SCAN": -0.84, "HSE06": -0.86, "PBEsol": -0.75}], "agreement": {"margin": 0.1, "all methods": {"on_each_member's_sign": {"agree": 9, "disagree": 0}, "on_each_pair's_order": {"agree": 32, "disagree": 0, "too_close_to_tell": 4}}, "HSE06 against r²SCAN": {"on_each_member's_sign": {"agree": 9, "disagree": 0}, "on_each_pair's_order": {"agree": 32, "disagree": 0, "too_close_to_tell": 4}, "mean_difference": 0.00778, "mean_absolute_difference_as_percent_of_the_mean_size": 5.1, "mean_absolute_difference_in_changes_between_members_as_percent_of_their_mean_size": 6.7}, "PBEsol against r²SCAN": {"on_each_member's_sign": {"agree": 9, "disagree": 0}, "on_each_pair's_order": {"agree": 32, "disagree": 0, "too_close_to_tell": 4}, "mean_difference": 0.0278, "mean_absolute_difference_as_percent_of_the_mean_size": 9.9, "mean_absolute_difference_in_changes_between_members_as_percent_of_their_mean_size": 9.7}}}]}